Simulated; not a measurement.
{"material": "Fd-3m YNi₂(111) on R-3m Ba₃P₂O₈(0001)", "family": "metals on semiconductors and insulators", "design": {"substrate": "Ba3P2O8", "film": "YNi2", "fit": 1}, "method": "One abrupt interface between two stoichiometric slabs in vacuum, at 0 K, with the film strained to the substrate. Indices are on the axes of each space group's standard setting. Each crystal was relaxed beforehand in r²SCAN+rVV10 in VASP. The learned potential PET-MAD ranked its faces and endings, and with D3 chose the arrangement, and but for magnetic metals and some other magnets set the film's thinning and inner displacements and each slab's far face, which DFT holds as they are. r²SCAN+rVV10 in our DFT code (PAW, 480 eV, dipole correction) relaxed up to 6 Å on each side of the interface, and the same atoms of each slab alone, for up to three pairs of endings. The values are those of the pair with the highest work of separation less the cost of its two cuts, which is the potential's less what the bare slabs gain in DFT. Band edges are those of the unstrained bulk crystals in HSE06, plus any spin–orbit shift from r²SCAN in VASP, lined up by the atoms' potentials in each slab's middle, and followed to the interface along any field there.", "check_against_measurements": {"summary": "The barriers were compared with published measurements on 249 pairs, whatever face was measured and with a pair's two barriers related by its measured gap, and were 0.45 eV off for electrons and 0.53 for holes (root mean square), with the largest misses on wide gaps. Their differences between two substrates under one metal beat predicting none, though for electrons only narrowly without the gaps of over 5 eV, but those between two metals on one substrate didn't: they were 0.44 eV off against 0.38, though 70% of those measured at 0.2 eV or more had the right sign. The works were compared with those of 62 pairs, mostly from liquid drops on ceramics or glass and then raised by 28% (the median by which the solid metals' calculated surface energies exceed their liquids' measured surface tensions), and were 0.76 J/m² too high on average, most of all on nitrides, SiC and diamond, and their differences were worse than predicting none (1.04 against 0.54 J/m²). The dipole is unchecked. Where two metals' barriers were calculated to differ by 0.65 eV or more, the measured difference was typically a third of that, so a ranking of metals is the calculation's, and may not hold in real contacts. The 25 electron barriers that were calculated at 0.6 eV or less, with 1.5 eV or more for holes, were 0.5 eV too low on average. About a fifth of the library was added after this comparison: most of its magnets, ordered alloys and semimetals, every crystal of over 24 atoms, and those with Pr, Nd or a noble gas. Eleven electron barriers with those metals, seven of them Cr's, were then 0.77 eV off, or 0.43 without Cr on BN, which was 2.2 eV too low. Three more were stopped unfinished.", "properties": {"electron barrier": {"bar": "missed, with an error in a change of substrate of 0.63 eV, against a bar of 0.40 and 1.31 for predicting no change", "least_change_taken_as_resolved": "0.65 eV"}, "hole barrier": {"bar": "missed, with an error in a change of substrate of 0.80 eV, against a bar of 0.40 and 1.71 for predicting no change", "least_change_taken_as_resolved": "0.8 eV"}}, "failed": {"a barrier's change between two metals on one substrate": "an error of 0.44 eV, against a bar of 0.40 and 0.38 for predicting no change", "work of separation": "an error in a change of 1.04 J/m², against a bar of 0.45 and 0.54 for predicting no change"}}, "known_limit": "Against measurements of liquid metals on crystals with a gap, this method's works of separation did worse than predicting no change. They are those of ideal, clean faces, and can be many times the measured ones, above all on diamond, SiC and nitrides. Our DFT code often warns that a k-mesh, which is shifted off Γ, lacks the crystal's symmetry. For 107 bulk crystals with that warning, the HSE06 gaps were within 0.1 eV of VASP's. Its effect on the slabs is untested.", "warnings": ["Nothing tests how far the two crystals would react in time, or whether this interface could be grown. Other faces, endings or oxygen contents can give very different values."], "caution": "Some of these results are doubtful; see the notes after them.", "substrate": {"formula": "Ba3P2O8", "space_group": "R-3m", "lattice_lengths_A": [5.575, 5.575, 20.902], "face": "(0001)", "cells_in_the_ending": 1, "outer_planes_before_relaxing": "Ba, O₃ at 0.5 Å, P at 1.1 Å, BaO₂ at 2.6 Å", "on_the_relaxed_bare_face": "each element's outermost atom lies at a depth of 0.0 Å for Ba, 0.4 Å for O and 0.9 Å for P", "hse06_gap_eV": 7.06, "r2scan_rvv10_gap_without_spin_orbit_coupling_eV": 5.98, "spin_orbit_coupling_included": true, "bare_ionisation_energy_eV": 5.31, "bare_electron_affinity_eV": -1.75}, "film": {"formula": "YNi2", "space_group": "Fd-3m", "lattice_lengths_A": [7.101, 7.101, 7.101], "face": "(111)", "cells_in_the_ending": 1, "outer_planes_before_relaxing": "Y, Ni₃ at 1.5 Å", "on_the_relaxed_bare_face": "each element's outermost atom lies at a depth of 0.0 Å for Y and 1.6 Å for Ni", "note": "The lattice lengths are the unstrained crystal's, and the bare levels the strained film's.", "bare_work_function_eV": 2.68}, "fit": "4 cells of YNi₂(111) on 3 of Ba₃P₂O₈(0001), with [1-10] along [10-10], in 80.8 Å² and 189 atoms; the film is strained by −3.8% and −3.8% in the plane and +3.1% along its normal", "values": {"electron_barrier_eV": 1.07, "hole_barrier_eV": 5.98, "work_of_separation_J_per_m2": 0.76, "shortest_distance_across_A": 2.47, "interface_dipole_eV": 3.35}, "standard_errors": {"electron_barrier_eV": 0.12, "hole_barrier_eV": 0.12, "interface_dipole_eV": 0.12}, "definitions": {"electron_barrier_eV": "The substrate's conduction edge less the Fermi level.", "hole_barrier_eV": "The Fermi level less the substrate's valence edge.", "work_of_separation_J_per_m2": "The energy to part the interface into two relaxed slabs, with the film still strained.", "shortest_distance_across_A": "The shortest distance between an atom of the substrate and one of the film.", "interface_dipole_eV": "How far joining raises the film's levels against the substrate's, from where a common vacuum level puts them.", "standard_errors": "Rough allowances for tied endings, a field in a slab, charge in r²SCAN's bands or a semimetal's gap on the k-mesh. They aren't statistical, and leave out the method's own error."}, "search": ["the learned potential PET-MAD, with D3's dispersion, relaxed 30 placings of 3 pairs of endings, and has a work of separation of 1.11 J/m² for this one", "Ba₃P₂O₈ ends, before relaxing and in one cell of its face, in Ba, O₃ at 0.5 Å, P at 1.1 Å, BaO₂ at 2.6 Å", "YNi₂ ends, before relaxing and in one cell of its face, in Y, Ni₃ at 1.5 Å"], "other_endings": ["in the same DFT with YNi₂ ending in Ni, Y at 0.5 Å, Ni₃ at 2.0 Å, which ranks 0.19 J/m² behind: electron barrier 1.85 eV, hole barrier 5.21 eV, dipole +3.68 eV and work of separation 0.56 J/m², with a bare work function of 3.78 eV for YNi₂ and Ni–O nearest across (its joined cell's furthest atom, of Ni, moved 0.38 Å; less sure, for a field in a slab)", "1 more pair of endings gave no result in DFT"], "bonding": "shortest distance across 2.47 Å (Y–O, the film's atom first); contacts within 1.17 times their covalent radii and 0.7 Å of both atoms' shortest: Y–O 11.1 per nm² at 2.47–2.84 Å, Y–P 1.2 per nm² at 3.05 Å, Y–Ba 3.7 per nm² at 3.15–3.16 Å, Ni–Ba 5.0 per nm² at 3.21–3.85 Å", "structure": {"cell_A": [[0.0, 9.656, 0.0], [-8.363, -4.828, 0.0], [0.0, 0.0, 46.08]], "symbols": "Ba O O O P O Ba O P O O O Ba Ba O O O P O Ba O P O O O Ba Ba O O O P O Ba O P O O O Ba Ba O O O P O Ba O P O O O Ba Ba O O O P O Ba O P O O O Ba Ba O O O P O Ba O P O O O Ba Ba O O O P O Ba O P O O O Ba Ba O O O P O Ba O P O O O Ba Ba O O O P O Ba O P O O O Ba Ni Y Ni Ni Ni Y Ni Y Ni Ni Ni Y Ni Y Ni Ni Ni Y Ni Y Ni Ni Ni Y Ni Y Ni Ni Ni Y Ni Y Ni Ni Ni Y Ni Y Ni Ni Ni Y Ni Y Ni Ni Ni Y Ni Y Ni Ni Ni Y Ni Y Ni Ni Ni Y Ni Y Ni Ni Ni Y Ni Y Ni Ni Ni Y", "substrate_atoms": 117, "positions_from_the_learned_potential_A": [[-2.79, 4.83, 6.69], [-1.53, 2.33, 7.13], [-4.04, 2.34, 7.12], [-2.8, 0.16, 7.12], [-2.79, 1.61, 7.66], [-2.79, 1.6, 9.2], [-5.57, 3.22, 9.16], [-2.79, 4.83, 9.22], [-8.36, 4.83, 10.76], [-4.05, 4.1, 11.28], [-7.1, 4.1, 11.28], [-5.58, 1.45, 11.28], [-2.79, 1.61, 11.82], [-5.58, 3.22, 13.54], [-4.32, 0.73, 14.08], [-1.26, 0.73, 14.08], [-2.79, 3.37, 14.08], [0.0, 0.0, 14.61], [-5.58, 0.0, 16.15], [-2.79, 1.61, 16.16], [-5.58, 3.22, 16.18], [-5.58, 3.22, 17.71], [-6.83, 2.49, 18.24], [-4.32, 2.49, 18.24], [-5.58, 4.67, 18.24], [-5.58, 0.0, 18.79], [-2.79, 1.61, 20.51], [-4.3, 3.95, 21.18], [-6.83, 3.94, 21.13], [-5.57, 1.75, 21.16], [-5.57, 3.21, 21.67], [-5.6, 3.22, 23.21], [-5.65, -0.04, 23.18], [-2.82, 1.59, 23.2], [-2.79, 1.6, 24.7], [-4.03, 0.9, 25.35], [-1.55, 0.89, 25.32], [-2.78, 3.03, 25.32], [-5.44, 3.18, 25.8], [-5.57, -0.0, 6.69], [-4.32, 7.16, 7.13], [-6.83, -2.49, 7.12], [-5.58, 4.99, 7.12], [-5.58, -3.22, 7.66], [-5.58, 6.43, 9.2], [-8.36, -1.61, 9.16], [-5.57, -0.0, 9.22], [-2.79, 4.83, 10.76], [-6.83, -0.73, 11.28], [-1.53, 4.1, 11.28], [-8.36, -3.37, 11.28], [-5.58, -3.22, 11.82], [-0.0, 3.22, 13.54], [-7.1, -4.1, 14.08], [-4.05, 5.56, 14.08], [-5.58, -1.45, 14.08], [-2.79, 4.83, 14.61], [-8.36, -4.83, 16.15], [-5.58, 6.44, 16.16], [-0.0, 3.22, 16.18], [-0.0, 3.22, 17.71], [-1.26, 2.49, 18.24], [-7.1, -2.34, 18.24], [-8.36, -0.15, 18.24], [-8.36, -4.83, 18.79], [-5.58, -3.22, 20.51], [-7.11, -0.89, 21.15], [-1.28, 3.95, 21.16], [-0.01, 1.75, 21.17], [-0.02, 3.21, 21.67], [-0.01, 3.22, 23.22], [-8.27, 4.78, 23.19], [-5.59, -3.22, 23.42], [-5.58, -3.22, 24.95], [-6.81, 5.64, 25.48], [-4.27, 5.77, 25.47], [-5.65, -1.76, 25.47], [-0.11, 3.13, 25.81], [-8.36, 4.83, 6.69], [-7.11, 2.33, 7.13], [-1.25, 7.17, 7.12], [-0.01, 4.99, 7.12], [-0.0, 6.44, 7.66], [-0.0, 6.43, 9.2], [-2.79, -1.61, 9.16], [-8.36, 4.83, 9.22], [-5.57, 0.0, 10.76], [-1.26, 8.93, 11.28], [-4.32, -0.73, 11.28], [-2.79, 6.28, 11.28], [-8.36, 1.61, 11.82], [-2.79, -1.61, 13.54], [-1.53, 5.56, 14.08], [-6.83, 0.73, 14.08], [-0.0, 8.2, 14.08], [-5.58, -0.0, 14.61], [-2.79, 4.83, 16.15], [-0.0, 6.44, 16.16], [-2.79, 8.05, 16.18], [-2.79, 8.05, 17.71], [-4.05, -2.34, 18.24], [-1.53, 7.32, 18.24], [-2.79, -0.15, 18.24], [-2.79, 4.83, 18.79], [-0.0, 6.44, 20.51], [-1.52, -0.88, 21.17], [-4.06, -0.87, 21.16], [-2.79, 6.6, 21.13], [-2.79, -1.6, 21.67], [-2.8, 8.02, 23.21], [-2.78, 4.92, 23.18], [-0.01, 6.44, 23.43], [-8.36, 1.61, 24.96], [-1.3, 5.76, 25.49], [-7.13, 0.81, 25.48], [-8.29, 3.07, 25.49], [-2.79, -1.47, 25.79], [-1.42, 4.02, 39.39], [-0.04, 6.43, 39.35], [-6.31, -2.01, 37.52], [-0.02, 4.01, 37.52], [-6.31, 0.38, 37.52], [-0.03, 6.43, 36.08], [-7.0, -0.81, 35.42], [-1.43, 4.01, 34.91], [-7.7, 0.39, 33.35], [-1.43, 6.43, 33.35], [-7.7, -2.02, 33.35], [-1.39, 4.05, 31.82], [-0.03, 6.43, 31.26], [-6.99, -0.82, 30.53], [-0.8, 7.58, 29.14], [-7.01, 1.68, 29.14], [-0.65, 5.18, 29.15], [-6.11, -0.29, 27.41], [-1.42, -0.81, 39.39], [-0.04, 1.6, 39.35], [-6.31, 2.82, 37.52], [-0.02, 8.84, 37.52], [-6.31, 5.21, 37.52], [-0.03, 1.6, 36.08], [-7.0, 4.01, 35.42], [-1.43, -0.81, 34.91], [-7.7, -4.44, 33.35], [-1.43, 1.6, 33.35], [-7.7, 2.81, 33.35], [-1.41, 8.8, 31.82], [-0.02, 1.62, 31.28], [-6.99, 4.02, 30.54], [-0.72, 2.81, 29.06], [-7.0, -3.16, 29.12], [-0.84, 0.46, 29.3], [-7.83, 4.48, 27.43], [-5.6, 1.6, 39.39], [-4.22, 4.02, 39.35], [-2.13, 0.4, 37.52], [-4.2, 1.6, 37.52], [-2.13, 2.8, 37.52], [-4.22, 4.01, 36.08], [-2.82, 1.6, 35.42], [-5.61, 1.6, 34.91], [-3.52, 2.8, 33.35], [-5.61, 4.01, 33.35], [-3.52, 0.39, 33.35], [-5.65, 1.61, 31.82], [-4.24, 4.02, 31.28], [-2.82, 1.6, 30.79], [-4.98, 5.18, 29.12], [-2.84, 3.88, 29.3], [-4.92, 2.81, 29.05], [-2.8, 1.6, 27.68], [-5.6, -3.23, 39.39], [-4.22, -0.81, 39.35], [-2.13, 5.23, 37.52], [-4.2, 6.43, 37.52], [-2.13, 7.62, 37.52], [-4.22, -0.81, 36.08], [-2.82, 6.43, 35.42], [-5.61, -3.23, 34.91], [-3.52, -2.02, 33.35], [-5.61, -0.81, 33.35], [-3.52, 5.22, 33.35], [-5.61, -3.23, 31.81], [-4.21, -0.84, 31.29], [-2.83, 6.43, 30.54], [-4.78, 0.45, 29.32], [-2.82, -0.83, 29.05], [-4.85, -2.07, 29.13], [-2.76, 5.46, 27.42]], "relaxed_positions_A": [[-2.79, 4.83, 6.69], [-1.53, 2.33, 7.13], [-4.04, 2.34, 7.12], [-2.8, 0.16, 7.12], [-2.79, 1.61, 7.66], [-2.79, 1.6, 9.2], [-5.57, 3.22, 9.16], [-2.79, 4.83, 9.22], [-8.36, 4.83, 10.76], [-4.05, 4.1, 11.28], [-7.1, 4.1, 11.28], [-5.58, 1.45, 11.28], [-2.79, 1.61, 11.82], [-5.58, 3.22, 13.54], [-4.32, 0.73, 14.08], [-1.26, 0.73, 14.08], [-2.79, 3.37, 14.08], [0.0, 0.0, 14.61], [-5.58, 0.0, 16.15], [-2.79, 1.61, 16.16], [-5.58, 3.22, 16.18], [-5.58, 3.22, 17.71], [-6.83, 2.49, 18.24], [-4.32, 2.49, 18.24], [-5.58, 4.67, 18.24], [-5.58, 0.0, 18.79], [-2.79, 1.61, 20.51], [-4.3, 3.95, 21.09], [-6.83, 3.94, 21.06], [-5.58, 1.75, 21.08], [-5.57, 3.21, 21.6], [-5.6, 3.22, 23.14], [-5.67, -0.05, 23.18], [-2.8, 1.6, 23.09], [-2.79, 1.61, 24.6], [-4.03, 0.91, 25.22], [-1.56, 0.88, 25.2], [-2.77, 3.04, 25.2], [-5.41, 3.2, 25.79], [-5.57, -0.0, 6.69], [-4.32, 7.16, 7.13], [-6.83, -2.49, 7.12], [-5.58, 4.99, 7.12], [-5.58, -3.22, 7.66], [-5.58, 6.43, 9.2], [-8.36, -1.61, 9.16], [-5.57, -0.0, 9.22], [-2.79, 4.83, 10.76], [-6.83, -0.73, 11.28], [-1.53, 4.1, 11.28], [-8.36, -3.37, 11.28], [-5.58, -3.22, 11.82], [0.0, 3.22, 13.54], [-7.1, -4.1, 14.08], [-4.05, 5.56, 14.08], [-5.58, -1.45, 14.08], [-2.79, 4.83, 14.61], [-8.36, -4.83, 16.15], [-5.58, 6.44, 16.16], [0.0, 3.22, 16.18], [0.0, 3.22, 17.71], [-1.26, 2.49, 18.24], [-7.1, -2.34, 18.24], [-8.36, -0.15, 18.24], [-8.36, -4.83, 18.79], [-5.58, -3.22, 20.51], [-7.11, -0.89, 21.07], [-1.27, 3.95, 21.09], [-0.0, 1.75, 21.1], [-0.01, 3.21, 21.61], [0.0, 3.23, 23.15], [-8.27, 4.76, 23.18], [-5.58, -3.22, 23.31], [-5.58, -3.22, 24.85], [-6.8, 5.63, 25.37], [-4.26, 5.78, 25.37], [-5.66, -1.75, 25.37], [-0.09, 3.08, 25.83], [-8.36, 4.83, 6.69], [-7.11, 2.33, 7.13], [-1.25, 7.17, 7.12], [-0.01, 4.99, 7.12], [-0.0, 6.44, 7.66], [-0.0, 6.43, 9.2], [-2.79, -1.61, 9.16], [-8.36, 4.83, 9.22], [-5.57, 0.0, 10.76], [-1.26, 8.93, 11.28], [-4.32, -0.73, 11.28], [-2.79, 6.28, 11.28], [-8.36, 1.61, 11.82], [-2.79, -1.61, 13.54], [-1.53, 5.56, 14.08], [-6.83, 0.73, 14.08], [0.0, 8.2, 14.08], [-5.58, 0.0, 14.61], [-2.79, 4.83, 16.15], [0.0, 6.44, 16.16], [-2.79, 8.05, 16.18], [-2.79, 8.05, 17.71], [-4.05, -2.34, 18.24], [-1.53, 7.32, 18.24], [-2.79, -0.15, 18.24], [-2.79, 4.83, 18.79], [0.0, 6.44, 20.51], [-1.52, -0.88, 21.09], [-4.06, -0.88, 21.09], [-2.79, 6.6, 21.07], [-2.79, -1.6, 21.61], [-2.79, 8.03, 23.14], [-2.77, 4.94, 23.18], [-0.0, 6.44, 23.33], [-8.36, 1.61, 24.87], [-1.31, 5.77, 25.39], [-7.14, 0.81, 25.39], [-8.28, 3.07, 25.4], [-2.85, -1.46, 25.82], [-1.42, 4.01, 39.38], [-0.03, 6.43, 39.35], [-6.31, -2.01, 37.51], [-0.02, 4.01, 37.51], [-6.31, 0.38, 37.51], [-0.03, 6.43, 36.07], [-7.0, -0.82, 35.41], [-1.43, 4.01, 34.9], [-7.7, 0.39, 33.35], [-1.43, 6.43, 33.34], [-7.7, -2.03, 33.34], [-1.39, 4.06, 31.81], [-0.03, 6.43, 31.21], [-6.99, -0.84, 30.51], [-0.81, 7.57, 29.13], [-7.01, 1.7, 29.13], [-0.63, 5.17, 29.11], [-6.19, -0.22, 27.43], [-1.42, -0.81, 39.38], [-0.03, 1.6, 39.35], [-6.31, 2.82, 37.51], [-0.02, 8.84, 37.51], [-6.31, 5.21, 37.51], [-0.03, 1.6, 36.07], [-7.0, 4.01, 35.41], [-1.43, -0.82, 34.9], [-7.7, -4.44, 33.35], [-1.43, 1.6, 33.34], [-7.7, 2.8, 33.34], [-1.4, 8.79, 31.81], [-0.02, 1.61, 31.24], [-6.98, 4.03, 30.53], [-0.7, 2.83, 29.0], [-6.99, -3.17, 29.1], [-0.84, 0.46, 29.25], [-7.82, 4.38, 27.45], [-5.6, 1.6, 39.38], [-4.22, 4.01, 39.35], [-2.13, 0.4, 37.51], [-4.2, 1.6, 37.51], [-2.13, 2.79, 37.51], [-4.21, 4.01, 36.07], [-2.82, 1.6, 35.41], [-5.61, 1.6, 34.9], [-3.52, 2.8, 33.35], [-5.61, 4.01, 33.34], [-3.52, 0.39, 33.34], [-5.66, 1.6, 31.81], [-4.23, 4.01, 31.24], [-2.81, 1.6, 30.78], [-4.96, 5.2, 29.08], [-2.84, 3.87, 29.25], [-4.97, 2.82, 28.94], [-2.81, 1.61, 27.65], [-5.6, -3.23, 39.38], [-4.22, -0.82, 39.35], [-2.13, 5.23, 37.51], [-4.2, 6.43, 37.51], [-2.13, 7.62, 37.51], [-4.21, -0.82, 36.07], [-2.82, 6.42, 35.41], [-5.61, -3.23, 34.9], [-3.52, -2.03, 33.35], [-5.61, -0.82, 33.34], [-3.52, 5.22, 33.34], [-5.61, -3.22, 31.81], [-4.2, -0.83, 31.25], [-2.84, 6.43, 30.51], [-4.77, 0.46, 29.27], [-2.8, -0.86, 28.98], [-4.86, -2.06, 29.08], [-2.7, 5.48, 27.42]], "largest_force_eV_per_A": 0.079}, "notes_on_the_results": {"warnings": ["The slab of Ba₃P₂O₈ carries a field, by which its levels are put 0.82 eV lower at the interface than in its middle. The values are less sure for that."]}, "run_times": ["structure search with the learned potential PET-MAD and D3 (189 atoms): 544 s on 16 vCPUs (AMD EPYC).", "r²SCAN+rVV10 potentials and edges of a bulk crystal in our DFT code (13 atoms): 5 s on 16 vCPUs (AMD EPYC).", "HSE06 band edges of a bulk crystal in our DFT code (13 atoms): 21 s on 16 vCPUs (Intel Xeon).", "r²SCAN+rVV10 relaxation of a slab in our DFT code, 2 runs (189 atoms): 7,337 to 7,458 s each on 16 vCPUs (Intel Xeon).", "r²SCAN+rVV10 single point of a slab in our DFT code, 2 runs (189 atoms): 2,064 to 3,326 s each on 60 vCPUs (Intel Xeon).", "r²SCAN+rVV10 relaxation of a slab in our DFT code, 4 runs (72 to 117 atoms): 68 to 123 s each on 16 vCPUs (AMD EPYC, Intel Xeon).", "r²SCAN+rVV10 single point of a slab in our DFT code, 4 runs (72 to 117 atoms): 78 to 270 s each on 16 vCPUs (AMD EPYC, Intel Xeon)."]}